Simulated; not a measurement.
{"material": "Fm-3m MgS(100) on Fm-3m HfO₂(111)", "family": "junctions of semiconductors and insulators", "design": {"substrate": "HfO2 Fm-3m", "film": "MgS", "fit": 1}, "method": "One abrupt interface between two stoichiometric slabs in vacuum, at 0 K, with the film strained to the substrate. Indices are on the axes of each space group's standard setting. Each crystal was relaxed beforehand in r²SCAN+rVV10 in VASP. The learned potential PET-MAD ranked its faces and endings, and with D3 chose the arrangement, and but for magnetic metals and some other magnets set the film's thinning and inner displacements and each slab's far face, which DFT holds as they are. r²SCAN+rVV10 in our DFT code (PAW, 480 eV, dipole correction) relaxed up to 6 Å on each side of the interface, and the same atoms of each slab alone, for up to three pairs of endings. The values are those of the pair with the highest work of separation less the cost of its two cuts, which is the potential's less what the bare slabs gain in DFT. Band edges are those of the unstrained bulk crystals in HSE06, plus any spin–orbit shift from r²SCAN in VASP, lined up by the atoms' potentials in each slab's middle, and followed to the interface along any field there.", "check_against_measurements": {"summary": "The valence offsets were compared with published measurements on 103 pairs, whatever face was measured, and the conduction offsets on 40, many of them derived from measured gaps. They were 0.91 and 0.93 eV off (root mean square). Half of the valence offsets were within 0.38 eV, but 19 missed by over 1 eV, and the worst by 3.9 eV. Sorted afterwards, those with a face that is said to be made neutral by a partly filled plane, or with a warning of a field, did no better than predicting no change, and those with a gap of over 6 eV were about 1.2 eV off. The work and the dipole are unchecked. About a fifth of the library was added after this comparison: most of its magnets, ordered alloys and semimetals, every crystal of over 24 atoms, and those with Pr, Nd or a noble gas.", "properties": {"valence offset": {"bar": "missed, with a mean error in a change of 0.92 eV, against a bar of 0.35 and 1.76 for predicting no change", "least_change_taken_as_resolved": "0.95 eV"}, "conduction offset": {"bar": "missed, with a mean error in a change of 0.70 eV, against a bar of 0.35 and 1.42 for predicting no change", "least_change_taken_as_resolved": "0.95 eV"}}}, "known_limit": "Our DFT code often warns that a k-mesh, which is shifted off Γ, lacks the crystal's symmetry. For 107 bulk crystals with that warning, the HSE06 gaps were within 0.1 eV of VASP's. Its effect on the slabs is untested.", "warnings": ["Nothing tests how far the two crystals would react in time, or whether this interface could be grown. Other faces, endings or oxygen contents can give very different values."], "substrate": {"formula": "HfO2", "space_group": "Fm-3m", "lattice_lengths_A": [5.038, 5.038, 5.038], "face": "(111)", "cells_in_the_ending": 1, "outer_planes_before_relaxing": "O, Hf at 0.7 Å, O at 1.5 Å, O at 2.9 Å", "on_the_relaxed_bare_face": "each element's outermost atom lies at a depth of 0.0 Å for O and 0.8 Å for Hf", "hse06_gap_eV": 5.43, "r2scan_rvv10_gap_without_spin_orbit_coupling_eV": 4.29, "spin_orbit_coupling_included": true, "bare_ionisation_energy_eV": 7.87, "bare_electron_affinity_eV": 2.43}, "film": {"formula": "MgS", "space_group": "Fm-3m", "lattice_lengths_A": [5.18, 5.18, 5.18], "face": "(100)", "cells_in_the_ending": 1, "outer_planes_before_relaxing": "MgS, MgS at 2.6 Å", "on_the_relaxed_bare_face": "each element's outermost atom lies at a depth of 0.0 Å for S and 0.2 Å for Mg", "note": "The lattice lengths are the unstrained crystal's, and the bare levels the strained film's.", "hse06_gap_eV": 3.83, "r2scan_rvv10_gap_without_spin_orbit_coupling_eV": 3.46, "spin_orbit_coupling_included": false, "bare_ionisation_energy_eV": 6.0, "bare_electron_affinity_eV": 2.16}, "fit": "5 cells of MgS(100) on 6 of HfO₂(111), with [011] along [10-1], in 65.9 Å² and 196 atoms; the film is strained by +1.1% and −2.8% in the plane and +0.7% along its normal", "values": {"valence_offset_eV": 1.81, "conduction_offset_eV": 0.21, "work_of_separation_J_per_m2": 0.58, "shortest_distance_across_A": 2.02, "interface_dipole_eV": -0.06, "alignment": "staggered (type II), with the lower conduction edge in HfO₂ and the higher valence edge in MgS"}, "standard_errors": {}, "definitions": {"valence_offset_eV": "The film's valence edge less the substrate's.", "conduction_offset_eV": "The film's conduction edge less the substrate's.", "work_of_separation_J_per_m2": "The energy to part the interface into two relaxed slabs, with the film still strained.", "shortest_distance_across_A": "The shortest distance between an atom of the substrate and one of the film.", "interface_dipole_eV": "How far joining raises the film's levels against the substrate's, from where a common vacuum level puts them."}, "search": ["the learned potential PET-MAD, with D3's dispersion, relaxed 32 placings, and has a work of separation of 0.65 J/m² for this one", "HfO₂ ends, before relaxing and in one cell of its face, in O, Hf at 0.7 Å, O at 1.5 Å, O at 2.9 Å", "MgS ends, before relaxing and in one cell of its face, in MgS, MgS at 2.6 Å"], "other_endings": [], "bonding": "shortest distance across 2.02 Å (Mg–O, the film's atom first); contacts within 1.17 times their covalent radii and 0.7 Å of both atoms' shortest: Mg–O 3.0 per nm² at 2.02–2.10 Å, S–Hf 1.5 per nm² at 2.66 Å", "structure": {"cell_A": [[3.562, 0.0, 0.0], [0.0, 18.511, 0.0], [0.0, 0.0, 51.2]], "symbols": "O Hf O O Hf O O Hf O O Hf O O Hf O O Hf O O Hf O O Hf O O Hf O O Hf O O Hf O O Hf O O Hf O O Hf O O Hf O O Hf O O Hf O O Hf O O Hf O O Hf O O Hf O O Hf O O Hf O O Hf O O Hf O O Hf O O Hf O O Hf O O Hf O O Hf O O Hf O O Hf O O Hf O O Hf O O Hf O O Hf O O Hf O O Hf O O Hf O O Hf O O Hf O O Hf O Mg S Mg S Mg S Mg S Mg S Mg S Mg S Mg S Mg S Mg S Mg S Mg S Mg S Mg S Mg S Mg S Mg S Mg S Mg S Mg S Mg S Mg S Mg S Mg S Mg S Mg S Mg S Mg S Mg S Mg S Mg S Mg S Mg S Mg S Mg S", "substrate_atoms": 126, "positions_from_the_learned_potential_A": [[0.0, 2.06, 6.88], [3.56, 18.5, 7.68], [1.78, 1.03, 8.41], [0.0, 18.51, 9.81], [1.78, 1.03, 10.55], [3.56, 2.06, 11.28], [1.78, 1.03, 12.75], [0.0, 2.06, 13.47], [-0.0, 0.0, 14.2], [0.0, 2.06, 15.66], [-0.0, 0.0, 16.38], [1.78, 1.03, 17.11], [-0.0, 0.0, 18.56], [1.78, 1.03, 19.29], [0.0, 2.06, 20.02], [1.79, 0.96, 21.48], [0.01, 2.02, 22.17], [0.03, 0.03, 23.03], [0.01, 2.21, 24.32], [0.0, 0.15, 25.11], [1.79, 1.12, 25.7], [1.78, 5.14, 6.88], [1.78, 3.08, 7.68], [0.0, 4.11, 8.41], [1.78, 3.08, 9.81], [3.56, 4.11, 10.55], [1.78, 5.14, 11.28], [3.56, 4.11, 12.75], [1.78, 5.14, 13.47], [1.78, 3.09, 14.2], [1.78, 5.14, 15.66], [1.78, 3.09, 16.38], [3.56, 4.11, 17.11], [1.78, 3.09, 18.56], [-0.0, 4.11, 19.29], [1.78, 5.14, 20.02], [0.0, 4.19, 21.51], [1.78, 5.17, 22.14], [1.79, 3.04, 22.83], [1.77, 5.09, 24.24], [1.79, 3.16, 24.96], [0.0, 4.2, 25.86], [0.0, 8.23, 6.88], [3.56, 6.16, 7.68], [1.78, 7.2, 8.41], [0.0, 6.17, 9.81], [1.78, 7.2, 10.55], [3.56, 8.23, 11.28], [1.78, 7.2, 12.75], [0.0, 8.23, 13.47], [-0.0, 6.17, 14.2], [0.0, 8.23, 15.66], [-0.0, 6.17, 16.38], [1.78, 7.2, 17.11], [-0.0, 6.17, 18.56], [1.78, 7.2, 19.29], [0.0, 8.23, 20.02], [1.77, 7.16, 21.43], [3.53, 8.24, 22.21], [3.55, 6.31, 23.0], [3.51, 8.41, 24.5], [3.52, 6.13, 25.06], [1.73, 7.06, 25.78], [1.78, 11.31, 6.88], [1.78, 9.25, 7.68], [0.0, 10.28, 8.41], [1.78, 9.25, 9.81], [3.56, 10.28, 10.55], [1.78, 11.31, 11.28], [3.56, 10.28, 12.75], [1.78, 11.31, 13.47], [1.78, 9.26, 14.2], [1.78, 11.31, 15.66], [1.78, 9.26, 16.38], [3.56, 10.28, 17.11], [1.78, 9.26, 18.56], [3.56, 10.28, 19.29], [1.78, 11.31, 20.02], [3.55, 10.45, 21.64], [1.76, 11.37, 22.27], [1.74, 9.14, 22.92], [1.88, 11.15, 24.36], [1.7, 9.24, 25.13], [0.15, 10.43, 26.21], [0.0, 14.4, 6.88], [3.56, 12.33, 7.68], [1.78, 13.37, 8.41], [0.0, 12.34, 9.81], [1.78, 13.37, 10.55], [3.56, 14.4, 11.28], [1.78, 13.37, 12.75], [0.0, 14.4, 13.47], [-0.0, 12.34, 14.2], [0.0, 14.4, 15.66], [-0.0, 12.34, 16.38], [1.78, 13.37, 17.11], [-0.0, 12.34, 18.56], [1.78, 13.37, 19.29], [0.0, 14.4, 20.02], [1.8, 13.27, 21.45], [3.56, 14.46, 22.15], [0.05, 12.64, 23.23], [3.52, 14.88, 25.04], [3.52, 12.39, 25.26], [1.74, 13.25, 25.88], [1.78, 17.48, 6.88], [1.78, 15.42, 7.68], [0.0, 16.45, 8.41], [1.78, 15.42, 9.81], [3.56, 16.45, 10.55], [1.78, 17.48, 11.28], [3.56, 16.45, 12.75], [1.78, 17.48, 13.47], [1.78, 15.43, 14.2], [1.78, 17.48, 15.66], [1.78, 15.43, 16.38], [3.56, 16.45, 17.11], [1.78, 15.43, 18.56], [-0.0, 16.45, 19.29], [1.78, 17.48, 20.02], [0.01, 16.51, 21.52], [1.79, 17.42, 22.28], [1.78, 15.3, 22.86], [1.84, 17.33, 24.44], [1.71, 15.64, 25.67], [0.18, 17.17, 26.45], [0.25, 6.46, 44.14], [2.03, 8.31, 44.32], [2.03, 8.31, 41.7], [0.25, 6.46, 41.62], [0.25, 10.16, 39.04], [2.03, 8.31, 39.04], [2.03, 8.31, 36.44], [0.25, 10.16, 36.44], [0.25, 10.16, 33.83], [2.03, 8.31, 33.83], [2.04, 8.39, 31.15], [0.26, 10.16, 31.25], [0.23, 10.2, 28.27], [2.04, 8.34, 28.54], [0.25, 2.76, 44.14], [2.03, 4.61, 44.32], [2.03, 4.61, 41.7], [0.25, 2.76, 41.62], [0.25, 6.46, 39.04], [2.03, 4.61, 39.04], [2.03, 4.61, 36.44], [0.25, 6.46, 36.44], [0.25, 6.46, 33.83], [2.03, 4.61, 33.83], [2.03, 4.63, 31.2], [0.25, 6.5, 31.27], [0.27, 6.49, 28.78], [2.02, 4.64, 28.65], [0.25, 17.57, 44.14], [2.03, 0.9, 44.32], [2.03, 0.91, 41.7], [0.25, 17.56, 41.62], [0.25, 2.76, 39.04], [2.03, 0.91, 39.04], [2.03, 0.91, 36.44], [0.25, 2.76, 36.44], [0.25, 2.76, 33.83], [2.03, 0.91, 33.83], [2.03, 0.88, 31.16], [0.25, 2.76, 31.29], [0.24, 2.79, 28.79], [2.04, 0.94, 28.67], [0.25, 13.86, 44.14], [2.03, 15.71, 44.32], [2.03, 15.72, 41.7], [0.25, 13.86, 41.62], [0.25, 17.57, 39.04], [2.03, 15.72, 39.04], [2.03, 15.72, 36.44], [0.25, 17.57, 36.44], [0.25, 17.57, 33.83], [2.03, 15.72, 33.83], [2.02, 15.72, 31.23], [0.25, 17.5, 31.14], [0.24, 17.58, 28.41], [1.97, 15.52, 28.34], [0.25, 10.16, 44.14], [2.03, 12.01, 44.32], [2.03, 12.01, 41.7], [0.25, 10.16, 41.62], [0.25, 13.87, 39.04], [2.03, 12.01, 39.04], [2.03, 12.01, 36.44], [0.25, 13.87, 36.44], [0.25, 13.87, 33.83], [2.03, 12.01, 33.83], [2.04, 11.94, 31.2], [0.25, 13.89, 31.26], [0.25, 13.74, 28.8], [2.05, 11.99, 28.68]], "relaxed_positions_A": [[0.0, 2.06, 6.88], [3.56, 18.5, 7.68], [1.78, 1.03, 8.41], [0.0, 18.51, 9.81], [1.78, 1.03, 10.55], [3.56, 2.06, 11.28], [1.78, 1.03, 12.75], [0.0, 2.06, 13.47], [0.0, 0.0, 14.2], [0.0, 2.06, 15.66], [0.0, 0.0, 16.38], [1.78, 1.03, 17.11], [0.0, 0.0, 18.56], [1.78, 1.03, 19.29], [0.0, 2.06, 20.02], [1.79, 0.95, 21.46], [0.01, 2.02, 22.18], [0.03, 0.04, 23.01], [0.01, 2.21, 24.31], [0.0, 0.14, 25.1], [1.79, 1.11, 25.67], [1.78, 5.14, 6.88], [1.78, 3.08, 7.68], [0.0, 4.11, 8.41], [1.78, 3.08, 9.81], [3.56, 4.11, 10.55], [1.78, 5.14, 11.28], [3.56, 4.11, 12.75], [1.78, 5.14, 13.47], [1.78, 3.09, 14.2], [1.78, 5.14, 15.66], [1.78, 3.09, 16.38], [3.56, 4.11, 17.11], [1.78, 3.09, 18.56], [0.0, 4.11, 19.29], [1.78, 5.14, 20.02], [0.0, 4.2, 21.5], [1.78, 5.18, 22.15], [1.79, 3.03, 22.82], [1.77, 5.08, 24.23], [1.79, 3.15, 24.96], [0.0, 4.19, 25.85], [0.0, 8.23, 6.88], [3.56, 6.16, 7.68], [1.78, 7.2, 8.41], [0.0, 6.17, 9.81], [1.78, 7.2, 10.55], [3.56, 8.23, 11.28], [1.78, 7.2, 12.75], [0.0, 8.23, 13.47], [0.0, 6.17, 14.2], [0.0, 8.23, 15.66], [0.0, 6.17, 16.38], [1.78, 7.2, 17.11], [0.0, 6.17, 18.56], [1.78, 7.2, 19.29], [0.0, 8.23, 20.02], [1.77, 7.16, 21.42], [3.53, 8.26, 22.23], [3.55, 6.32, 23.0], [3.52, 8.44, 24.51], [3.53, 6.12, 25.06], [1.73, 7.06, 25.74], [1.78, 11.31, 6.88], [1.78, 9.25, 7.68], [0.0, 10.28, 8.41], [1.78, 9.25, 9.81], [3.56, 10.28, 10.55], [1.78, 11.31, 11.28], [3.56, 10.28, 12.75], [1.78, 11.31, 13.47], [1.78, 9.26, 14.2], [1.78, 11.31, 15.66], [1.78, 9.26, 16.38], [3.56, 10.28, 17.11], [1.78, 9.26, 18.56], [3.56, 10.28, 19.29], [1.78, 11.31, 20.02], [3.55, 10.45, 21.62], [1.77, 11.36, 22.3], [1.74, 9.14, 22.91], [1.86, 11.14, 24.38], [1.7, 9.23, 25.2], [0.15, 10.45, 26.22], [0.0, 14.4, 6.88], [3.56, 12.33, 7.68], [1.78, 13.37, 8.41], [0.0, 12.34, 9.81], [1.78, 13.37, 10.55], [3.56, 14.4, 11.28], [1.78, 13.37, 12.75], [0.0, 14.4, 13.47], [0.0, 12.34, 14.2], [0.0, 14.4, 15.66], [0.0, 12.34, 16.38], [1.78, 13.37, 17.11], [0.0, 12.34, 18.56], [1.78, 13.37, 19.29], [0.0, 14.4, 20.02], [1.79, 13.26, 21.44], [3.56, 14.45, 22.18], [0.04, 12.62, 23.22], [3.52, 14.9, 24.96], [3.52, 12.38, 25.26], [1.74, 13.28, 25.83], [1.78, 17.48, 6.88], [1.78, 15.42, 7.68], [0.0, 16.45, 8.41], [1.78, 15.42, 9.81], [3.56, 16.45, 10.55], [1.78, 17.48, 11.28], [3.56, 16.45, 12.75], [1.78, 17.48, 13.47], [1.78, 15.43, 14.2], [1.78, 17.48, 15.66], [1.78, 15.43, 16.38], [3.56, 16.45, 17.11], [1.78, 15.43, 18.56], [0.0, 16.45, 19.29], [1.78, 17.48, 20.02], [0.0, 16.51, 21.51], [1.79, 17.42, 22.28], [1.78, 15.3, 22.84], [1.84, 17.33, 24.42], [1.71, 15.63, 25.65], [0.18, 17.16, 26.43], [0.24, 6.49, 44.15], [2.02, 8.34, 44.34], [2.02, 8.34, 41.71], [0.24, 6.49, 41.63], [0.24, 10.19, 39.06], [2.02, 8.34, 39.06], [2.02, 8.34, 36.45], [0.24, 10.19, 36.45], [0.24, 10.19, 33.84], [2.02, 8.34, 33.84], [2.02, 8.42, 31.19], [0.25, 10.19, 31.23], [0.22, 10.24, 28.31], [2.02, 8.38, 28.46], [0.24, 2.79, 44.15], [2.02, 4.64, 44.34], [2.02, 4.64, 41.71], [0.24, 2.79, 41.63], [0.24, 6.49, 39.06], [2.02, 4.64, 39.06], [2.02, 4.64, 36.45], [0.24, 6.49, 36.45], [0.24, 6.49, 33.84], [2.02, 4.64, 33.84], [2.02, 4.66, 31.22], [0.24, 6.54, 31.26], [0.26, 6.53, 28.79], [2.01, 4.69, 28.63], [0.24, 17.6, 44.15], [2.02, 0.93, 44.34], [2.02, 0.94, 41.71], [0.24, 17.6, 41.63], [0.24, 2.79, 39.06], [2.02, 0.94, 39.06], [2.02, 0.94, 36.45], [0.24, 2.79, 36.45], [0.24, 2.79, 33.84], [2.02, 0.94, 33.84], [2.02, 0.92, 31.17], [0.24, 2.79, 31.29], [0.23, 2.84, 28.78], [2.04, 0.98, 28.64], [0.24, 13.89, 44.15], [2.02, 15.74, 44.34], [2.02, 15.75, 41.71], [0.24, 13.89, 41.63], [0.24, 17.6, 39.06], [2.02, 15.75, 39.06], [2.02, 15.75, 36.45], [0.24, 17.6, 36.45], [0.24, 17.6, 33.84], [2.02, 15.75, 33.84], [2.01, 15.75, 31.28], [0.24, 17.53, 31.12], [0.24, 17.6, 28.4], [1.97, 15.54, 28.29], [0.24, 10.19, 44.15], [2.02, 12.04, 44.34], [2.02, 12.04, 41.71], [0.24, 10.19, 41.63], [0.24, 13.9, 39.06], [2.02, 12.04, 39.06], [2.02, 12.04, 36.45], [0.24, 13.9, 36.45], [0.24, 13.9, 33.84], [2.02, 12.04, 33.84], [2.03, 11.98, 31.21], [0.24, 13.93, 31.26], [0.23, 13.79, 28.8], [2.03, 12.04, 28.67]], "largest_force_eV_per_A": 0.042}, "run_times": ["structure search with the learned potential PET-MAD and D3 (196 atoms): 414 s on 16 vCPUs (AMD EPYC).", "r²SCAN+rVV10 potentials and edges of a bulk crystal in our DFT code, 2 runs (2 to 3 atoms): 3 to 7 s each on 16 vCPUs (AMD EPYC, Intel Xeon).", "HSE06 band edges of a bulk crystal in our DFT code, 2 runs (2 to 3 atoms): 4 to 8 s each on 16 vCPUs (AMD EPYC, Intel Xeon).", "r²SCAN+rVV10 relaxation of a slab in our DFT code, 3 runs (70 to 196 atoms): 69 to 1,353 s each on 16 vCPUs (AMD EPYC, Intel Xeon).", "r²SCAN+rVV10 single point of a slab in our DFT code, 3 runs (70 to 196 atoms): 40 to 355 s each on 16 vCPUs (AMD EPYC, Intel Xeon)."]}